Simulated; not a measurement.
{"property": "wetting of a surface by a metal: the energies of its first pseudomorphic layers", "metal": "Zn", "substrate": "Al(110)", "series": ["Whole layers on Al(110), by the metal", "Whole layers of Zn, by the substrate"], "slab": "The slab was cut from the bulk crystal, and its lowest 3 atoms are held. Its cell has 11 atoms.", "method": "Plane-wave PAW DFT, with a dipole correction, a 17×12 k-mesh shifted off Γ and 0.15 eV of Gaussian smearing, from which the energies are extrapolated to none. r²SCAN+rVV10 (cutoff 450 eV) chose the structures. PBEsol (420 eV), rev-vdW-DF2 (420 eV) and RPBE (420 eV) relaxed those again wherever they give a value, with no wider search. Each of these has its own lattice constant. In the DFT code each final energy had a search for lower electronic states with collinear spins, which doesn't try every magnetic order. There is no spin–orbit, zero-point or thermal term, and no vibrations were calculated. The free atom is in each method's lowest state, which needn't be the real atom's.", "search": "Each layer has one atom in the face's smallest cell. It was relaxed from each deep hollow of the best stack so far. The stacks of two and three were also built whole on the clean slab, with each layer in either of its two deepest places, and relaxed. Each method then relaxed the best again from a shifted start with no symmetry, while the other places may be saddles. The buried layer began as the first, with its atom and the substrate's top one swapped. The face's smallest cell allows nothing with a longer period, such as a slightly denser or looser layer, a dislocation, a ripple, or an alloy or antiferromagnetic order within a layer, any of which could lie lower. The clean face is unreconstructed too, which favours wetting where the real one reconstructs.", "definitions": "A layer's energy is the best stack's with it less the best without it, for each atom, over the unstrained bulk metal. If the first is negative, a whole layer is lower than large islands on this bare surface, so the metal wets it in equilibrium. If it's positive, this pseudomorphic layer alone doesn't wet.", "known_errors": "This method missed our own mark against measurements. In r²SCAN+rVV10 the first layer's sign gave the observed growth in 29 of 35 pairs, and wrongly said 'wets' in 1 and 'does not wet' in 5, while guessing that metals alone are wetted gets 29. Most of the latter misses are cobalt's. Real growth needn't be in equilibrium, and no nitride or carbide was among those pairs. On twelve of their own faces, metals' layers, which should be zero, were within 0.04 eV of it (about 1% of their cohesive energies). The smallest cell can hold a layer that isn't stable. ", "doubts": ["Some of these results are doubtful; see the notes after them."], "layers'_energies_over_the_bulk_metal_eV": {"layer 1": {"r²SCAN+rVV10": -0.08, "PBEsol": -0.11, "rev-vdW-DF2": -0.1, "RPBE": -0.18}, "layer 2": {"r²SCAN+rVV10": 0.14, "PBEsol": 0.11, "rev-vdW-DF2": 0.07, "RPBE": 0.05}, "layer 3": {"r²SCAN+rVV10": -0.06, "PBEsol": -0.09, "rev-vdW-DF2": -0.04, "RPBE": 0.0}}, "agreement_on_the_sign": {"layer 1": "all 4 methods agree", "layer 2": "all 4 methods agree", "layer 3": "too close to tell, as a value is within 0.04 eV of zero"}, "first_layer's_change_of_the_surface_energy_J_per_m2": {"r²SCAN+rVV10": -0.12, "PBEsol": -0.16, "rev-vdW-DF2": -0.13, "RPBE": -0.25}, "first_layer's_binding_against_free_atoms_eV": {"r²SCAN+rVV10": 1.77, "PBEsol": 1.69, "rev-vdW-DF2": 1.2, "RPBE": 0.93}, "first_layer_buried_under_the_substrate's_top_layer_over_lying_on_it_eV": {"r²SCAN+rVV10": 0.15, "PBEsol": 0.16, "rev-vdW-DF2": 0.13, "RPBE": 0.22}, "free_atom's_unpaired_electrons": {"r²SCAN+rVV10": 0.0, "PBEsol": 0.0, "rev-vdW-DF2": 0.0, "RPBE": 0.0}, "bulk_metal_cohesive_energy_eV": {"r²SCAN+rVV10": 1.69, "PBEsol": 1.58, "rev-vdW-DF2": 1.1, "RPBE": 0.74}, "in_r²SCAN+rVV10": {"surface_cell_ang": [[2.821, 0.0], [0.0, 3.99]], "bulk_metal": "hcp, with a = 2.594 Å and c = 4.880 Å", "principal_strains_of_the_layers_percent": {"against fcc (110) at the same volume per atom": [3.7, 3.7]}, "clean_slab": {"work_function_eV": 4.1}, "with 1 layer": {"neighbours_beneath_from_the_first_layer_up": ["1 Al at 2.67 Å and 4 Al at 2.68 Å, and straight above Al at a depth of 2.67 Å"], "Hirshfeld_moments_from_the_first_layer_up_muB": [0.0], "work_function_eV": 4.29, "atoms_ang": ["Al 0.000 0.000 2.000", "Al 1.410 1.995 3.410", "Al 0.000 0.000 4.821", "Al 1.410 1.995 6.212", "Al 0.000 0.000 7.644", "Al 1.410 1.995 9.065", "Al 0.000 0.000 10.494", "Al 1.410 1.995 11.887", "Al 0.000 0.000 13.322", "Al 1.410 1.995 14.670", "Al 0.000 0.000 16.241", "Zn 1.410 1.995 17.338"]}, "with 2 layers": {"neighbours_beneath_from_the_first_layer_up": ["4 Al at 2.90 Å and 1 Al at 2.93 Å, and straight above Al at a depth of 2.93 Å", "1 Al at 2.65 Å and 4 Zn at 2.68 Å, and straight above Al at a depth of 2.65 Å"], "Hirshfeld_moments_from_the_first_layer_up_muB": [0.0, 0.0], "work_function_eV": 4.34, "atoms_ang": ["Al 0.000 0.000 2.000", "Al 1.410 1.995 3.410", "Al 0.000 0.000 4.821", "Al 1.410 1.995 6.223", "Al 0.000 0.000 7.647", "Al 1.410 1.995 9.080", "Al 0.000 0.000 10.499", "Al 1.410 1.995 11.924", "Al 0.000 0.000 13.319", "Al 1.410 1.995 14.751", "Al 0.000 0.001 16.126", "Zn 1.410 1.996 17.682", "Zn 2.821 3.990 18.776"]}, "with 3 layers": {"neighbours_beneath_from_the_first_layer_up": ["1 Al at 2.65 Å and 4 Al at 2.69 Å, and straight above Al at a depth of 2.65 Å", "2 Zn at 2.76 Å", "4 Zn at 2.48 Å and 2 Zn at 2.71 Å"], "best_stack_grown_layer_by_layer_over_this_one_eV": 0.08, "Hirshfeld_moments_from_the_first_layer_up_muB": [0.0, 0.0, 0.0], "work_function_eV": 4.31, "atoms_ang": ["Al 0.000 0.000 2.000", "Al 1.410 1.995 3.410", "Al 0.000 0.000 4.821", "Al 1.410 1.995 6.217", "Al 0.000 0.000 7.644", "Al 1.410 1.995 9.059", "Al 0.000 0.000 10.480", "Al 1.410 1.994 11.871", "Al 0.000 0.000 13.324", "Al 1.410 1.994 14.666", "Al 0.000 0.000 16.195", "Zn 1.410 1.994 17.321", "Zn 1.410 3.989 19.234", "Zn 2.821 5.984 19.640"]}, "with the buried layer": {"top_atoms_ang": ["Al 0.000 0.000 13.324", "Al 1.410 1.995 14.716", "Zn 0.000 0.000 16.172", "Al 1.410 1.995 17.437"]}}, "notes_on_the_results": {"doubts": ["In r²SCAN+rVV10's stack of 3, the upper two layers differ in height by only 0.41 Å, and so are really one denser, buckled layer. The misfit strain of the open face doesn't describe it, and an energy that uses this stack includes that change of structure."]}, "run_times": ["r²SCAN+rVV10 relaxation of a bulk metal in the DFT code, 2 runs (1 to 2 atoms): 7 to 10 s each on 8 vCPUs (AMD EPYC).", "r²SCAN+rVV10 relaxation of a clean slab (11 atoms): 31 s on 16 vCPUs (AMD EPYC).", "r²SCAN+rVV10 relaxation of whole layers, with the search for lower states, in the DFT code, 18 runs (12 to 14 atoms): 76 to 525 s each on 8 vCPUs (AMD EPYC, AMD EPYC 9755, Intel Xeon).", "r²SCAN+rVV10 relaxation of whole layers from a shifted start, with no symmetry, in the DFT code, 7 runs (12 to 14 atoms): 34 to 82 s each on 8 vCPUs (AMD EPYC).", "PBEsol relaxation of a bulk metal in the DFT code, 2 runs (1 to 2 atoms): 5 to 8 s each on 8 vCPUs (AMD EPYC).", "PBEsol relaxation of a clean slab (11 atoms): 8 s on 16 vCPUs (AMD EPYC).", "PBEsol relaxation of whole layers, with the search for lower states, in the DFT code, 5 runs (12 to 14 atoms): 48 to 102 s each on 8 vCPUs (AMD EPYC).", "PBEsol relaxation of whole layers from a shifted start, with no symmetry, in the DFT code, 5 runs (12 to 14 atoms): 26 to 56 s each on 8 vCPUs (AMD EPYC, Intel Xeon).", "rev-vdW-DF2 relaxation of a bulk metal in the DFT code, 2 runs (1 to 2 atoms): 6 to 12 s each on 8 vCPUs (AMD EPYC).", "rev-vdW-DF2 relaxation of a clean slab (11 atoms): 10 s on 16 vCPUs (AMD EPYC).", "rev-vdW-DF2 relaxation of whole layers, with the search for lower states, in the DFT code, 5 runs (12 to 14 atoms): 54 to 73 s each on 8 vCPUs (AMD EPYC).", "rev-vdW-DF2 relaxation of whole layers from a shifted start, with no symmetry, in the DFT code, 5 runs (12 to 14 atoms): 36 to 433 s each on 8 vCPUs (AMD EPYC, Intel Xeon).", "RPBE relaxation of a bulk metal in the DFT code, 2 runs (1 to 2 atoms): 6 to 8 s each on 8 vCPUs (AMD EPYC).", "RPBE relaxation of a clean slab (11 atoms): 8 s on 16 vCPUs (AMD EPYC).", "RPBE relaxation of whole layers, with the search for lower states, in the DFT code, 5 runs (12 to 14 atoms): 48 to 225 s each on 8 vCPUs (AMD EPYC, Intel Xeon).", "RPBE relaxation of whole layers from a shifted start, with no symmetry, in the DFT code, 5 runs (12 to 14 atoms): 29 to 52 s each on 8 vCPUs (AMD EPYC, Intel Xeon).", "r²SCAN+rVV10 single point of a clean slab, with the search for lower states, in the DFT code (11 atoms): 29 s on 16 vCPUs (AMD EPYC).", "r²SCAN+rVV10 states of a free atom in the DFT code (1 atoms): 23 s on 8 vCPUs (AMD EPYC).", "PBEsol single point of a clean slab, with the search for lower states, in the DFT code (11 atoms): 23 s on 16 vCPUs (AMD EPYC).", "PBEsol states of a free atom in the DFT code (1 atoms): 11 s on 8 vCPUs (AMD EPYC).", "rev-vdW-DF2 single point of a clean slab, with the search for lower states, in the DFT code (11 atoms): 26 s on 16 vCPUs (AMD EPYC).", "rev-vdW-DF2 states of a free atom in the DFT code (1 atoms): 14 s on 8 vCPUs (AMD EPYC).", "RPBE single point of a clean slab, with the search for lower states, in the DFT code (11 atoms): 24 s on 16 vCPUs (AMD EPYC).", "RPBE states of a free atom in the DFT code (1 atoms): 7 s on 8 vCPUs (AMD EPYC)."]}